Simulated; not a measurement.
{"material": "Im-3m W(110) on I4/mmm BaO₂(001)", "family": "metals on semiconductors and insulators", "design": {"substrate": "BaO2", "film": "W", "fit": 1}, "method": "One abrupt interface between two stoichiometric slabs in vacuum, at 0 K, with the film strained to the substrate. Indices are on the axes of each space group's standard setting. Each crystal was relaxed beforehand in r²SCAN+rVV10 in VASP. The learned potential PET-MAD ranked its faces and endings, and with D3 chose the arrangement, and but for magnetic metals and some other magnets set the film's thinning and inner displacements and each slab's far face, which DFT holds as they are. r²SCAN+rVV10 in our DFT code (PAW, 480 eV, dipole correction) relaxed up to 6 Å on each side of the interface, and the same atoms of each slab alone, for up to three pairs of endings. The values are those of the pair with the highest work of separation less the cost of its two cuts, which is the potential's less what the bare slabs gain in DFT. Band edges are those of the unstrained bulk crystals in HSE06, plus any spin–orbit shift from r²SCAN in VASP, lined up by the atoms' potentials in each slab's middle, and followed to the interface along any field there.", "check_against_measurements": {"summary": "The barriers were compared with published measurements on 249 pairs, whatever face was measured and with a pair's two barriers related by its measured gap, and were 0.45 eV off for electrons and 0.53 for holes (root mean square), with the largest misses on wide gaps. Their differences between two substrates under one metal beat predicting none, though for electrons only narrowly without the gaps of over 5 eV, but those between two metals on one substrate didn't: they were 0.44 eV off against 0.38, though 70% of those measured at 0.2 eV or more had the right sign. The works were compared with those of 62 pairs, mostly from liquid drops on ceramics or glass and then raised by 28% (the median by which the solid metals' calculated surface energies exceed their liquids' measured surface tensions), and were 0.76 J/m² too high on average, most of all on nitrides, SiC and diamond, and their differences were worse than predicting none (1.04 against 0.54 J/m²). The dipole is unchecked. Where two metals' barriers were calculated to differ by 0.65 eV or more, the measured difference was typically a third of that, so a ranking of metals is the calculation's, and may not hold in real contacts. The 25 electron barriers that were calculated at 0.6 eV or less, with 1.5 eV or more for holes, were 0.5 eV too low on average. About a fifth of the library was added after this comparison: most of its magnets, ordered alloys and semimetals, every crystal of over 24 atoms, and those with Pr, Nd or a noble gas. Eleven electron barriers with those metals, seven of them Cr's, were then 0.77 eV off, or 0.43 without Cr on BN, which was 2.2 eV too low. Three more were stopped unfinished.", "properties": {"electron barrier": {"bar": "missed, with an error in a change of substrate of 0.63 eV, against a bar of 0.40 and 1.31 for predicting no change", "least_change_taken_as_resolved": "0.65 eV"}, "hole barrier": {"bar": "missed, with an error in a change of substrate of 0.80 eV, against a bar of 0.40 and 1.71 for predicting no change", "least_change_taken_as_resolved": "0.8 eV"}}, "failed": {"a barrier's change between two metals on one substrate": "an error of 0.44 eV, against a bar of 0.40 and 0.38 for predicting no change", "work of separation": "an error in a change of 1.04 J/m², against a bar of 0.45 and 0.54 for predicting no change"}}, "warnings": ["Nothing tests how far the two crystals would react in time, or whether this interface could be grown. Other faces, endings or oxygen contents can give very different values."], "caution": "Some of these results are doubtful; see the notes after them.", "substrate": {"formula": "BaO2", "space_group": "I4/mmm", "lattice_lengths_A": [3.79, 3.79, 6.813], "face": "(001)", "cells_in_the_ending": 1, "outer_planes_before_relaxing": "O, Ba at 0.7 Å, O at 1.5 Å", "on_the_relaxed_bare_face": "each element's outermost atom lies at a depth of 0.0 Å for O and 0.8 Å for Ba", "hse06_gap_eV": 3.86, "r2scan_rvv10_gap_without_spin_orbit_coupling_eV": 2.68, "spin_orbit_coupling_included": true, "bare_ionisation_energy_eV": 5.54, "bare_electron_affinity_eV": 1.69}, "film": {"formula": "W", "space_group": "Im-3m", "lattice_lengths_A": [3.159, 3.159, 3.159], "face": "(110)", "cells_in_the_ending": 1, "outer_planes_before_relaxing": "W, W at 2.2 Å", "note": "The lattice lengths are the unstrained crystal's, and the bare levels the strained film's.", "bare_work_function_eV": 4.96}, "fit": "6 cells of W(110) on 3 of BaO₂(001), with [1-1-1] along [110], in 43.1 Å² and 90 atoms; the film is strained by +3.9% and −2.0% in the plane and −0.6% along its normal", "values": {"electron_barrier_eV": 3.03, "hole_barrier_eV": 0.82, "work_of_separation_J_per_m2": 4.52, "shortest_distance_across_A": 2.0, "interface_dipole_eV": 0.24}, "standard_errors": {"electron_barrier_eV": 0.2, "hole_barrier_eV": 0.2, "interface_dipole_eV": 0.2}, "definitions": {"electron_barrier_eV": "The substrate's conduction edge less the Fermi level.", "hole_barrier_eV": "The Fermi level less the substrate's valence edge.", "work_of_separation_J_per_m2": "The energy to part the interface into two relaxed slabs, with the film still strained.", "shortest_distance_across_A": "The shortest distance between an atom of the substrate and one of the film.", "interface_dipole_eV": "How far joining raises the film's levels against the substrate's, from where a common vacuum level puts them.", "standard_errors": "Rough allowances for tied endings, a field in a slab, charge in r²SCAN's bands or a semimetal's gap on the k-mesh. They aren't statistical, and leave out the method's own error."}, "search": ["the learned potential PET-MAD, with D3's dispersion, relaxed 32 placings, and has a work of separation of 4.28 J/m² for this one", "BaO₂ ends, before relaxing and in one cell of its face, in O, Ba at 0.7 Å, O at 1.5 Å"], "other_endings": [], "bonding": "shortest distance across 2.00 Å (W–O, the film's atom first); contacts within 1.17 times their covalent radii and 0.7 Å of both atoms' shortest: W–O 20.9 per nm² at 2.00–2.15 Å", "structure": {"cell_A": [[3.79, 3.79, 0.0], [-7.581, 3.79, 0.0], [0.0, 0.0, 46.08]], "symbols": "O Ba O O Ba O O Ba O O Ba O O Ba O O Ba O O Ba O O Ba O O Ba O O Ba O O Ba O O Ba O O Ba O O Ba O O Ba O O Ba O O Ba O O Ba O W W W W W W W W W W W W W W W W W W W W W W W W W W W W W W W W W W W W", "substrate_atoms": 54, "positions_from_the_learned_potential_A": [[-3.79, 3.78, 6.88], [-1.9, 5.67, 7.64], [-3.8, 3.78, 8.38], [-1.9, 5.69, 10.28], [-3.79, 3.78, 11.02], [-1.9, 5.69, 11.76], [-3.79, 3.79, 13.68], [-1.9, 5.69, 14.42], [-3.79, 3.79, 15.17], [-1.9, 5.69, 17.08], [-3.79, 3.79, 17.83], [-1.9, 5.69, 18.57], [-3.79, 3.79, 20.49], [-1.89, 5.68, 21.37], [-3.78, 3.79, 21.94], [-1.88, 5.69, 23.96], [-3.8, 3.78, 24.51], [-3.36, 6.4, 26.98], [-3.79, 7.57, 6.88], [-5.69, 5.67, 7.64], [-3.8, 7.57, 8.38], [1.89, 1.9, 10.28], [-3.79, 7.57, 11.02], [1.9, 1.9, 11.76], [3.79, 3.79, 13.68], [1.9, 1.9, 14.42], [-7.58, 3.79, 15.17], [1.9, 1.9, 17.08], [0.0, 0.0, 17.83], [1.9, 1.9, 18.57], [3.79, 3.79, 20.49], [-5.69, 5.67, 21.37], [3.78, 3.79, 21.94], [-5.69, 5.65, 24.0], [-3.8, 7.57, 24.46], [1.17, 3.37, 27.02], [-0.0, 3.78, 6.88], [-1.9, 1.88, 7.64], [-0.01, 3.78, 8.38], [-1.9, 1.9, 10.28], [-0.0, 3.78, 11.02], [-1.9, 1.9, 11.76], [-0.0, 3.79, 13.68], [-1.9, 1.9, 14.42], [0.0, 3.79, 15.17], [-1.9, 1.9, 17.08], [0.0, 3.79, 17.83], [-1.9, 1.9, 18.57], [-0.0, 3.79, 20.49], [-1.89, 1.9, 21.37], [0.02, 3.79, 21.94], [-1.88, 1.93, 24.0], [-0.01, 3.82, 24.48], [-3.93, 2.08, 26.95], [-0.66, 2.13, 39.2], [-2.24, 2.45, 37.07], [-0.67, 2.13, 34.85], [-2.25, 2.45, 32.64], [-0.68, 2.13, 30.42], [-2.32, 2.61, 28.19], [1.24, 4.02, 39.2], [-0.35, 4.34, 37.07], [1.23, 4.03, 34.85], [-0.35, 4.34, 32.64], [1.23, 4.05, 30.4], [-0.34, 4.3, 28.21], [-5.08, 5.28, 39.2], [0.91, 1.82, 37.07], [-5.09, 5.29, 34.85], [0.91, 1.82, 32.64], [-5.09, 5.3, 30.42], [0.89, 1.84, 28.29], [-3.82, 2.76, 39.2], [-5.4, 3.08, 37.07], [-3.83, 2.76, 34.85], [-5.41, 3.08, 32.64], [-3.83, 2.75, 30.42], [-5.39, 3.19, 28.16], [-3.19, 7.18, 39.2], [2.81, 3.71, 37.07], [-3.19, 7.19, 34.85], [2.81, 3.71, 32.64], [-3.18, 7.19, 30.43], [2.88, 3.82, 28.2], [-1.92, 4.65, 39.2], [-3.51, 4.97, 37.07], [-1.93, 4.66, 34.85], [-3.51, 4.97, 32.64], [-1.93, 4.67, 30.42], [-3.53, 4.99, 28.32]], "relaxed_positions_A": [[-3.79, 3.78, 6.88], [-1.9, 5.67, 7.64], [-3.8, 3.78, 8.38], [-1.9, 5.69, 10.28], [-3.79, 3.78, 11.02], [-1.9, 5.69, 11.76], [-3.79, 3.79, 13.68], [-1.9, 5.69, 14.42], [-3.79, 3.79, 15.17], [-1.9, 5.69, 17.08], [-3.79, 3.79, 17.83], [-1.9, 5.69, 18.57], [-3.79, 3.79, 20.49], [-1.89, 5.69, 21.3], [-3.79, 3.79, 21.95], [-1.89, 5.69, 24.02], [-3.78, 3.78, 24.48], [-3.34, 6.5, 27.02], [-3.79, 7.57, 6.88], [-5.69, 5.67, 7.64], [-3.8, 7.57, 8.38], [1.89, 1.9, 10.28], [-3.79, 7.57, 11.02], [1.9, 1.9, 11.76], [3.79, 3.79, 13.68], [1.9, 1.9, 14.42], [-7.58, 3.79, 15.17], [1.9, 1.9, 17.08], [0.0, 0.0, 17.83], [1.9, 1.9, 18.57], [3.79, 3.79, 20.49], [-5.68, 5.68, 21.3], [3.78, 3.8, 21.95], [-5.68, 5.66, 24.05], [-3.79, 7.57, 24.44], [1.14, 3.39, 27.06], [-0.0, 3.78, 6.88], [-1.9, 1.88, 7.64], [-0.01, 3.78, 8.38], [-1.9, 1.9, 10.28], [-0.0, 3.78, 11.02], [-1.9, 1.9, 11.76], [0.0, 3.79, 13.68], [-1.9, 1.9, 14.42], [0.0, 3.79, 15.17], [-1.9, 1.9, 17.08], [0.0, 3.79, 17.83], [-1.9, 1.9, 18.57], [0.0, 3.79, 20.49], [-1.89, 1.9, 21.3], [0.01, 3.79, 21.95], [-1.88, 1.92, 24.07], [0.01, 3.82, 24.47], [-3.96, 2.1, 27.02], [-0.67, 2.11, 39.24], [-2.26, 2.43, 37.11], [-0.68, 2.12, 34.9], [-2.26, 2.44, 32.68], [-0.69, 2.14, 30.45], [-2.31, 2.56, 28.27], [1.22, 4.01, 39.24], [-0.36, 4.33, 37.11], [1.22, 4.02, 34.9], [-0.36, 4.33, 32.67], [1.21, 4.05, 30.44], [-0.38, 4.3, 28.26], [-5.09, 5.27, 39.24], [0.9, 1.8, 37.11], [-5.1, 5.28, 34.9], [0.9, 1.81, 32.68], [-5.11, 5.3, 30.44], [0.88, 1.85, 28.32], [-3.83, 2.75, 39.24], [-5.42, 3.07, 37.11], [-3.84, 2.75, 34.9], [-5.43, 3.08, 32.68], [-3.82, 2.77, 30.45], [-5.39, 3.14, 28.21], [-3.2, 7.17, 39.24], [2.8, 3.7, 37.11], [-3.21, 7.17, 34.9], [2.79, 3.7, 32.68], [-3.2, 7.2, 30.46], [2.84, 3.78, 28.23], [-1.94, 4.64, 39.24], [-3.52, 4.96, 37.11], [-1.94, 4.65, 34.9], [-3.52, 4.96, 32.68], [-1.94, 4.68, 30.44], [-3.55, 5.01, 28.34]], "largest_force_eV_per_A": 0.068}, "notes_on_the_results": {"known_limit": "Against measurements of liquid metals on crystals with a gap, this method's works of separation did worse than predicting no change. They are those of ideal, clean faces, and can be many times the measured ones, above all on diamond, SiC and nitrides. Our DFT code often warns that a k-mesh, which is shifted off Γ, lacks the crystal's symmetry. For 107 bulk crystals with that warning, the HSE06 gaps were within 0.1 eV of VASP's. Its effect on the slabs is untested. ", "warnings": ["The Fermi level has reached r²SCAN's own valence band, whose carriers hold it back, so the barriers are less sure. The edges are read just behind the relaxed atoms.", "The joined cell has rearranged, moving an atom of O in BaO₂ by 2.6 Å, and another search could end elsewhere.", "The crystals have begun to react or mix, and the values include that. These atoms have lost at least half of their shortest bonds to their own crystal, and are bonded to the other: 3 O of BaO₂ (from O to W)."]}, "run_times": ["structure search with the learned potential PET-MAD and D3 (90 atoms): 159 s on 16 vCPUs (Intel Xeon).", "r²SCAN+rVV10 potentials and edges of a bulk crystal in our DFT code (3 atoms): 4 s on 16 vCPUs (Intel Xeon).", "HSE06 band edges of a bulk crystal in our DFT code (3 atoms): 8 s on 16 vCPUs (AMD EPYC).", "r²SCAN+rVV10 relaxation of a slab in our DFT code, 3 runs (36 to 90 atoms): 34 to 364 s each on 16 vCPUs (AMD EPYC).", "r²SCAN+rVV10 single point of a slab in our DFT code, 3 runs (36 to 90 atoms): 31 to 254 s each on 16 vCPUs (AMD EPYC, Intel Xeon)."]}